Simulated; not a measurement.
{"material": "amorphous As₅Ge₅Si₅Te₈₅", "family": "chalcogenide glasses", "design": {"Ge": 5, "As": 5, "Sb": 0, "Si": 5, "Ga": 0, "chalcogens": {"Te": 100}}, "nominal_atomic_percent": {"As": 5, "Ge": 5, "Si": 5, "Te": 85.0}, "method": "One small cell of this glass, which a learned potential quenched from the melt. r²SCAN-D3 in the DFT code relaxed the atoms without spin, in a cell whose volume the potential had set, and HSE06 was run on the result. A gap lies between a cell's highest filled and lowest empty levels at Γ. The gap without tail states leaves about four orbitals per hundred atoms out of each band. The formation energy is from the elements' crystals, with no correction. The quench is many orders of magnitude faster than any real melt's, and the glass has no hydrogen or pores, so a deposited film may be denser or lighter. This composition may crystallise or unmix when it is really melted. In tests r²SCAN-D3 lowered the potential's resting cells by 20 to 75 meV/atom, so the potential's structures are approximate.", "check_against_measurements": "None of these values has been checked against measurements.", "atoms_in_the_cell": {"As": 4, "Ge": 4, "Si": 4, "Te": 68}, "shows_crystalline_order": false, "formation_energy_ev_per_atom": 0.092, "r2scan_gap_ev": 0.698, "r2scan_gap_without_tail_states_ev": 0.933, "hse06_gap_ev": 0.965, "hse06_gap_without_tail_states_ev": 1.263, "relaxation": {"converged": true, "steps": 16, "energy_change_ev": -2.937, "largest_force_left_ev_per_angstrom": 0.047}, "structure_from_the_learned_potential": {"cubic_cell_side_angstrom": 14.187, "positions_angstrom": {"As": [[8.868, 6.503, 7.178], [9.96, 4.54, 4.125], [12.414, 6.486, 1.542], [10.437, 14.04, 11.854]], "Ge": [[4.412, 11.733, 3.108], [13.863, 10.954, 6.477], [11.548, 10.524, 12.281], [4.275, 4.545, 3.547]], "Si": [[4.15, 6.761, 0.243], [8.019, 7.898, 10.511], [3.661, 1.805, 1.843], [2.015, 0.11, 1.87]], "Te": [[2.146, 13.955, 12.288], [4.689, 12.753, 9.114], [13.682, 5.494, 3.649], [10.193, 9.521, 6.271], [7.694, 5.553, 5.004], [2.925, 3.374, 7.048], [1.242, 7.629, 8.539], [9.919, 5.571, 1.705], [7.455, 11.308, 0.568], [7.888, 9.863, 4.681], [9.062, 9.281, 1.598], [9.941, 4.741, 10.65], [14.041, 10.599, 11.478], [4.984, 9.088, 3.145], [4.366, 12.258, 11.785], [10.169, 11.015, 10.06], [13.034, 8.914, 7.881], [8.943, 0.958, 4.488], [2.243, 3.916, 1.979], [5.255, 1.424, 9.399], [5.991, 5.84, 1.852], [10.467, 7.436, 10.011], [10.557, 8.413, 13.486], [1.01, 9.847, 4.52], [3.399, 5.75, 5.702], [0.773, 8.516, 13.185], [2.1, 1.724, 10.326], [13.557, 4.471, 8.813], [11.792, 12.077, 3.023], [3.159, 4.888, 13.053], [12.695, 1.577, 2.713], [0.852, 12.883, 7.816], [5.088, 1.704, 13.966], [5.118, 2.058, 3.881], [2.678, 8.045, 1.852], [0.123, 0.905, 0.392], [7.63, 10.339, 11.025], [7.128, 1.114, 6.713], [7.258, 6.549, 12.493], [9.166, 4.021, 8.089], [13.254, 4.768, 13.906], [12.993, 12.934, 9.648], [10.17, 1.508, 1.494], [3.41, 12.879, 5.293], [6.58, 7.366, 8.436], [3.411, 5.79, 10.406], [7.143, 3.369, 0.677], [13.018, 9.635, 2.821], [6.668, 13.012, 2.589], [13.601, 2.493, 10.762], [5.276, 8.461, 12.949], [5.687, 4.651, 9.324], [0.182, 2.93, 6.65], [11.62, 6.165, 5.367], [1.207, 0.106, 4.258], [10.874, 0.948, 8.525], [10.905, 2.193, 13.042], [11.248, 12.538, 13.873], [13.672, 6.509, 11.802], [7.835, 13.845, 12.338], [4.124, 9.463, 6.382], [2.76, 12.033, 1.103], [2.978, 9.801, 8.916], [7.507, 2.061, 11.02], [11.408, 1.647, 5.687], [11.469, 12.066, 5.861], [8.672, 13.423, 8.095], [6.404, 11.058, 6.783]]}}, "structure_relaxed_by_dft": {"cubic_cell_side_angstrom": 14.187, "positions_angstrom": {"As": [[8.668, 6.593, 7.171], [10.143, 4.468, 4.248], [12.581, 6.658, 1.969], [10.549, 14.025, 11.899]], "Ge": [[4.314, 11.686, 2.992], [13.95, 10.852, 6.44], [11.763, 10.58, 12.329], [4.217, 4.543, 3.427]], "Si": [[4.145, 6.744, 14.18], [8.058, 7.92, 10.385], [3.586, 1.734, 1.875], [1.908, 0.083, 1.948]], "Te": [[2.592, 0.102, 12.567], [5.054, 12.656, 9.545], [13.617, 5.342, 4.06], [10.262, 9.471, 5.945], [7.69, 4.988, 5.132], [2.906, 3.745, 7.041], [1.376, 7.571, 8.403], [10.021, 6.282, 2.327], [6.669, 10.859, 0.338], [7.951, 10.061, 4.638], [8.867, 9.432, 1.259], [9.918, 4.753, 10.586], [0.101, 10.954, 11.64], [4.737, 9.057, 3.318], [3.962, 11.869, 11.905], [10.483, 10.879, 9.984], [13.167, 8.964, 8.028], [8.978, 0.374, 4.572], [2.176, 3.896, 1.909], [5.293, 1.474, 9.396], [5.94, 5.862, 1.734], [10.426, 7.324, 9.668], [10.863, 8.419, 13.555], [0.918, 9.983, 4.274], [3.397, 5.959, 5.452], [1.31, 8.316, 12.912], [2.295, 2.139, 10.621], [13.081, 4.061, 8.545], [11.861, 12.383, 3.13], [3.133, 4.767, 12.991], [12.735, 2.159, 2.375], [1.121, 12.626, 7.811], [5.019, 1.791, 13.968], [4.959, 2.101, 3.967], [2.504, 8.159, 1.34], [0.113, 0.847, 0.326], [8.044, 10.335, 11.156], [7.151, 0.798, 6.695], [7.532, 6.217, 12.16], [8.72, 4.104, 7.975], [13.176, 4.867, 0.077], [13.39, 12.93, 9.727], [10.225, 1.603, 1.388], [3.624, 13.166, 5.096], [6.578, 7.742, 8.327], [3.262, 5.346, 10.27], [7.086, 3.468, 0.809], [12.825, 9.863, 2.681], [6.469, 12.919, 2.188], [13.77, 2.888, 11.032], [5.447, 8.2, 12.639], [5.682, 4.445, 9.13], [0.381, 2.685, 6.651], [11.654, 5.92, 5.871], [1.117, 0.032, 4.319], [10.717, 1.14, 8.507], [11.215, 2.132, 12.963], [10.805, 12.391, 13.956], [13.255, 6.786, 12.26], [7.986, 14.056, 12.526], [3.923, 9.392, 6.366], [2.445, 11.935, 1.164], [3.158, 9.485, 9.162], [7.299, 2.204, 11.233], [11.288, 1.448, 5.744], [11.574, 12.037, 5.903], [8.71, 13.441, 8.375], [6.033, 11.246, 6.36]]}}, "run_times": ["a learned potential's quench at 0.5 K/ps in LAMMPS, 4 melts to a run, 4 runs (400 atoms): 4,017 to 5,995 s each on 4 vCPUs (AMD EPYC).", "a learned potential's quench of 6 small cells in LAMMPS (80 atoms): 265 s on 4 vCPUs (AMD EPYC).", "r²SCAN-D3 relaxation, 6 runs (80 atoms): 149 to 607 s each on 16 vCPUs (AMD EPYC, Intel Xeon).", "r²SCAN-D3 single point, 6 runs (80 atoms): 10 to 29 s each on 16 vCPUs (AMD EPYC, Intel Xeon).", "HSE06 single point, 6 runs (80 atoms): 39 to 86 s each on 16 vCPUs (AMD EPYC, Intel Xeon)."]}